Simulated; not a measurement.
{"series": "Thermal ALD on tetragonal MoSi₂(112) with Si2H6", "what_changes": "the metal's precursor", "about": "These values are gathered from the members' own records, and the series may have further members that aren't given here. A pair of members is compared in the methods that have both. The methods disagree on it if two put it in opposite orders, each by more than any stated margin, and it's otherwise too close to tell if one is within that margin. Signs are counted likewise. A percentage is null where the mean size is within the margin. Agreement between methods doesn't show that they're right.", "quantities": [{"quantity": "the lowest temperature at which the film grows, limited or not, in K", "methods_and_checks": ["Our own mean-field simulations of thermal ALD on one face of the film, every 25 °C from 50 to 650 °C, with rate constants from plane-wave DFT: rev-vdW-DF2's structures and vibrations, and each functional's single points. The model has only the film's own surface and buries free carbon only where a quantity says so, so it can miss the decomposition that ends a real window. It assumes that by-products never return, so that an uphill cycle can run, that a dose of Si or B limits itself, and that just one layer of a compound film can react in a cycle, and mixes freely. It also assumes that H and a co-reactant's own species don't crowd the precursor's, though in DFT's layers they do. Many windows rest on that, so a note gives rev-vdW-DF2's value with shared crowding where it differs. Each cycle has its own list of steps, whose choice can change a carbon-bearing precursor's growth hundreds of times, and decide whether there is any. A full layer can jam, since a step's products need their whole size in it, which can give a false lack of growth. Growth counts as the film's where it's near its composition, the precursor doesn't go on depositing with its residues, and no one foreign solid stays favoured, with over one atom a nm² of its foreign elements on the face, through all the doses (in unlimited growth, the precursor's) of the last cycle, or of most of the last ones where they swing. One usually is after some dose, so a real film may be impure. Growth doesn't count as self-limited where a longer dose of the precursor, or of a co-reactant with Al or Zn, was found to raise the deposit steeply, to several layers. All four functionals put every checked deposition from a halide, a carbonyl or RuO4 too far uphill, by about half of its enthalpy's mean size, so a lack of growth, or etching, may be false even where they agree. This model missed our pass mark against published processes (70% of each outcome right, and temperatures within 50 K, better than guessing their median and 75% in order). So did an earlier version, whose cases guided its changes. It ran at its own doses, on flat faces, and is fitted to no case, but wasn't built blind to any. Growth counted, self-limited or not, at any temperature that the paper tried, unless one foreign solid stayed favoured. The figures are rev-vdW-DF2's. Its new cases are too few for a pass. Of 6 processes that grew the metal, it grew it in 3, but all of those are just old cases with one more dose. In 6 that grew an oxide or a nitride, it grew no metal, but nothing else either. For 7 precursors, its temperatures of decomposition were a mean 219 K from the published ones (42% of the absolute temperature; +162 K with its sign), or 120 K (23%; +40 K) if their carbon can become graphite, against 85 K for guessing their median. Many of the published ones are only upper bounds, and one is disputed. On the old cases, which are no test of the changes, it grew the metal in 19 of the 24 that did (RPBE in 4, and rev-vdW-DF2 in 2 if every adsorbate crowds every other), and wrongly in 3 of the 11 that didn't. It was off by 78 K (16%; +58 K) in 18 lowest reported temperatures of growth, against 47 K for guessing, and by 267 K (50%; +255 K) in 8 of decomposition, or 126 K (24%; +37 K) with graphite, against 86 K. Temperatures outside 50 to 650 °C count as those ends, and without graphite 9 of the 15 precursors didn't decompose below 650 °C. Most of the processes that grew the metal burn the ligands of Ru, Rh or Ir, and none confirms the model's growth from a chloride, or of a silicide or an aluminide. The model also missed our pass mark on published processes for Co, Cu, Ni, Pt, W and four nitrides, with no silicide or aluminide among them. They were listed beforehand, but the model was then changed after runs on closely related cycles, and a few weren't calculated. In rev-vdW-DF2 it grew the metal in 13 of 15 that did (7 if every adsorbate crowds every other, and 4 in RPBE), though two of those were only a Cu precursor's own decomposition. The count stayed at 13 until more of nitrogen's steps were added, which made it 14, but that came after these results had been seen, so the gain is no test. It grew the metal in just 2 of 12 more that had been set aside as poorer tests. It grew a conducting nitride in 2 of 10 that did, and only from 450 °C. Of 28 that gave an oxide, another nitride or nothing, it wrongly grew the conductor in 11 (4 with that crowding), and nothing in 14. With O₂ or O₃ as the only co-reactant, all 12 processes of Co, Cu, Ni and W really gave oxides, but it gave the metal in 7. It was off by a mean 122 K (23% of the absolute temperature; +89 K with its sign) in 11 lowest reported temperatures of growth, most of all on the nitrides, against 79 K for guessing their median. In 11 temperatures of decomposition, many only bounds and none on Cu or Ni, it was off by 264 K (51%; +264 K), or 135 K (26%; +84 K) with graphite, against 66 K. Those figures count as 650 °C the 2 that didn't grow below that, and the 7 that didn't decompose (1 with graphite)."], "members": [{"member": "Mo((CH3)3CN)2(N(CH3)2)2", "note": "None up to 923 K in rev-vdW-DF2, r²SCAN+rVV10, optB88-vdW and RPBE. Any metal from the precursor by itself grows at this compound face's rates, though it would soon cover the face, so such growth may be false. The precursor's carbon has no sink in the model's main runs, so any that stays shuts the face, and limits the growth by assumption. A lack of deposition by the precursor alone, or a window's upper end, is therefore no sign that it's stable. In the other limit, if its carbon can also become graphite with no barrier, which may be too easy, the precursor alone first goes on depositing at 500 °C in rev-vdW-DF2. Near or below the simulated amounts of N* and Si*, DFT's layers rebuild the face or react, so their saturation is unsure, and a real face may go on reacting."}, {"member": "Mo(C6H6)2", "note": "None up to 923 K in RPBE. With shared crowding, none. The cycles already deposit from 573 K in rev-vdW-DF2 (solid SiC), 623 K in r²SCAN+rVV10 (solid SiC) and 573 K in optB88-vdW (solid SiC), and only the favouring of that solid keeps this from counting. How much of it would form wasn't calculated. At 400 °C rev-vdW-DF2 favours solid C after Mo(C6H6)2, by 0.57 eV an atom. The model keeps such atoms on top, for another dose to remove, so a real film may be less pure, or that solid. Any metal from the precursor by itself grows at this compound face's rates, though it would soon cover the face, so such growth may be false. The precursor's carbon has no sink in the model's main runs, so any that stays shuts the face, and limits the growth by assumption. A lack of deposition by the precursor alone, or a window's upper end, is therefore no sign that it's stable. In the other limit, if its carbon can also become graphite with no barrier, which may be too easy, the precursor alone still stops up to 650 °C in rev-vdW-DF2. Other residues, or fragments that don't reach bare C, can still shut the face, so that is no sign of stability either. Near or below the simulated amounts of Si*, DFT's layers rebuild the face or react, so their saturation is unsure, and a real face may go on reacting.", "rev-vdW-DF2": 648.0, "r²SCAN+rVV10": 698.0, "optB88-vdW": 648.0}, {"member": "Mo(CO)6", "note": "None up to 923 K in rev-vdW-DF2, r²SCAN+rVV10, optB88-vdW and RPBE. The precursor's carbon has no sink in the model's main runs, so any that stays shuts the face, and limits the growth by assumption. A lack of deposition by the precursor alone, or a window's upper end, is therefore no sign that it's stable. In the other limit, if its carbon can also become graphite with no barrier, which may be too easy, the precursor alone still stops up to 650 °C in rev-vdW-DF2. Other residues, or fragments that don't reach bare C, can still shut the face, so that is no sign of stability either. Near or below the simulated amounts of Si*, DFT's layers rebuild the face or react, so their saturation is unsure, and a real face may go on reacting."}, {"member": "Mo(N(CH3)2)4", "note": "None up to 923 K in RPBE. With shared crowding, none. Any metal from the precursor by itself grows at this compound face's rates, though it would soon cover the face, so such growth may be false. The precursor's carbon has no sink in the model's main runs, so any that stays shuts the face, and limits the growth by assumption. A lack of deposition by the precursor alone, or a window's upper end, is therefore no sign that it's stable. In the other limit, if its carbon can also become graphite with no barrier, which may be too easy, the precursor alone first goes on depositing at 175 °C in rev-vdW-DF2. Near or below the simulated amounts of Si*, DFT's layers rebuild the face or react, so their saturation is unsure, and a real face may go on reacting.", "rev-vdW-DF2": 423.0, "r²SCAN+rVV10": 473.0, "optB88-vdW": 448.0}, {"member": "Mo(PF3)6", "note": "None up to 923 K in rev-vdW-DF2, r²SCAN+rVV10, optB88-vdW and RPBE. Near or below the simulated amounts of Si*, DFT's layers rebuild the face or react, so their saturation is unsure, and a real face may go on reacting."}, {"member": "MoBr4", "note": "None up to 923 K in RPBE. With shared crowding, 723 K. At 325 °C rev-vdW-DF2 favours solid MoBr2 after MoBr4, by 0.10 eV an atom. The model keeps such atoms on top, for another dose to remove, so a real film may be less pure, or that solid. Any metal from the precursor by itself grows at this compound face's rates, though it would soon cover the face, so such growth may be false. MoBr3 leaves as fast as its vapour pressure in the model allows at 400 °C in r²SCAN+rVV10. That rate is an upper bound, and the pressure can be several powers of ten off, so any etching, onset or end of growth there is unsure. In rev-vdW-DF2 at 250 to 400 °C a dose converts or removes nearly all of the main solid in the one layer within reach, so with a deeper reach it might go on. Near or below the simulated amounts of Si*, DFT's layers rebuild the face or react, so their saturation is unsure, and a real face may go on reacting.", "rev-vdW-DF2": 498.0, "r²SCAN+rVV10": 598.0, "optB88-vdW": 548.0}, {"member": "MoCl4", "note": "None up to 923 K in RPBE. With shared crowding, 798 K. At 350 °C rev-vdW-DF2 favours solid MoCl2 after MoCl4, by 0.08 eV an atom. The model keeps such atoms on top, for another dose to remove, so a real film may be less pure, or that solid. In rev-vdW-DF2 at 300 to 400 °C a dose converts or removes nearly all of the main solid in the one layer within reach, so with a deeper reach it might go on. Near or below the simulated amounts of Si*, DFT's layers rebuild the face or react, so their saturation is unsure, and a real face may go on reacting.", "rev-vdW-DF2": 573.0, "r²SCAN+rVV10": 623.0, "optB88-vdW": 573.0}, {"member": "MoCl5", "note": "None up to 923 K in rev-vdW-DF2, r²SCAN+rVV10, optB88-vdW and RPBE. Near or below the simulated amounts of Cl* and Si*, DFT's layers rebuild the face or react, so their saturation is unsure, and a real face may go on reacting."}, {"member": "MoF5", "note": "None up to 923 K in RPBE. With shared crowding, none. Any metal from the precursor by itself grows at this compound face's rates, though it would soon cover the face, so such growth may be false. That rate is an upper bound, and the pressure can be several powers of ten off, so any etching, onset or end of growth there is unsure. Growth counts as self-limited at 525 to 650 °C in rev-vdW-DF2; 275 to 650 °C in r²SCAN+rVV10; 325 to 650 °C in optB88-vdW, though it's unlimited at a lower temperature. Only thresholds tell the two apart, so it may still rise in step with the dose. In rev-vdW-DF2 at 400 °C a dose converts or removes nearly all of the main solid in the one layer within reach, so with a deeper reach it might go on. Near or below the simulated amounts of F* and Si*, DFT's layers rebuild the face or react, so their saturation is unsure, and a real face may go on reacting.", "rev-vdW-DF2": 598.0, "r²SCAN+rVV10": 548.0, "optB88-vdW": 548.0}, {"member": "MoF6", "note": "None up to 923 K in RPBE. With shared crowding, 698 K. In rev-vdW-DF2 at 225 to 400 °C a dose converts or removes nearly all of the main solid in the one layer within reach, so with a deeper reach it might go on. Near or below the simulated amounts of F* and Si*, DFT's layers rebuild the face or react, so their saturation is unsure, and a real face may go on reacting.", "rev-vdW-DF2": 498.0, "r²SCAN+rVV10": 548.0, "optB88-vdW": 523.0}, {"member": "MoH2Cp2", "note": "None up to 923 K in rev-vdW-DF2, r²SCAN+rVV10, optB88-vdW and RPBE. The cycles already deposit from 923 K in rev-vdW-DF2 (solid SiC) and 873 K in optB88-vdW (solid SiC), and only the favouring of that solid keeps this from counting. How much of it would form wasn't calculated. Any metal from the precursor by itself grows at this compound face's rates, though it would soon cover the face, so such growth may be false. The precursor's carbon has no sink in the model's main runs, so any that stays shuts the face, and limits the growth by assumption. A lack of deposition by the precursor alone, or a window's upper end, is therefore no sign that it's stable. In the other limit, if its carbon can also become graphite with no barrier, which may be too easy, the precursor alone still stops up to 650 °C in rev-vdW-DF2. Other residues, or fragments that don't reach bare C, can still shut the face, so that is no sign of stability either. Near or below the simulated amounts of Si*, DFT's layers rebuild the face or react, so their saturation is unsure, and a real face may go on reacting."}, {"member": "MoI4", "note": "None up to 923 K in RPBE. With shared crowding, 823 K. At 300 °C rev-vdW-DF2 favours solid MoI2 after MoI4, by 0.14 eV an atom. The model keeps such atoms on top, for another dose to remove, so a real film may be less pure, or that solid. Any metal from the precursor by itself grows at this compound face's rates, though it would soon cover the face, so such growth may be false. MoI3 leaves as fast as its vapour pressure in the model allows at 425 °C in r²SCAN+rVV10. That rate is an upper bound, and the pressure can be several powers of ten off, so any etching, onset or end of growth there is unsure. In rev-vdW-DF2 MoI4's dose is over 10,000 times its vapour pressure at 50 to 75 °C, so it would probably just condense there. The model doesn't let it, so any growth there may be false. Near or below the simulated amounts of Si*, DFT's layers rebuild the face or react, so their saturation is unsure, and a real face may go on reacting.", "rev-vdW-DF2": 473.0, "r²SCAN+rVV10": 498.0, "optB88-vdW": 498.0}, {"member": "MoO2Br2", "note": "None up to 923 K in rev-vdW-DF2, r²SCAN+rVV10, optB88-vdW and RPBE. The cycles already deposit from 848 K in rev-vdW-DF2 (solid SiO2) and 873 K in optB88-vdW (solid SiO2), and only the favouring of that solid keeps this from counting. How much of it would form wasn't calculated. SiO leaves as fast as its vapour pressure in the model allows at 550 to 650 °C in rev-vdW-DF2; 550 to 650 °C in optB88-vdW; 425 to 475 °C in RPBE. That rate is an upper bound, and the pressure can be several powers of ten off, so any etching, onset or end of growth there is unsure. Near or below the simulated amounts of O*, DFT's layers rebuild the face or react, so their saturation is unsure, and a real face may go on reacting."}, {"member": "MoO2Cl2", "note": "None up to 923 K in rev-vdW-DF2, r²SCAN+rVV10, optB88-vdW and RPBE. The cycles already deposit from 848 K in rev-vdW-DF2 (solid SiO2) and 873 K in optB88-vdW (solid SiO2), and only the favouring of that solid keeps this from counting. How much of it would form wasn't calculated. SiO leaves as fast as its vapour pressure in the model allows at 550 to 650 °C in rev-vdW-DF2; 550 to 650 °C in optB88-vdW; 425 to 475 °C in RPBE. That rate is an upper bound, and the pressure can be several powers of ten off, so any etching, onset or end of growth there is unsure. Near or below the simulated amounts of O*, DFT's layers rebuild the face or react, so their saturation is unsure, and a real face may go on reacting."}, {"member": "MoOCl4", "note": "None up to 923 K in rev-vdW-DF2, r²SCAN+rVV10, optB88-vdW and RPBE. The cycles already deposit from 848 K in rev-vdW-DF2 (solid SiO2) and 873 K in optB88-vdW (solid SiO2), and only the favouring of that solid keeps this from counting. How much of it would form wasn't calculated. SiO leaves as fast as its vapour pressure in the model allows at 550 to 650 °C in rev-vdW-DF2; 550 to 650 °C in optB88-vdW; 450 °C in RPBE. That rate is an upper bound, and the pressure can be several powers of ten off, so any etching, onset or end of growth there is unsure. Up to 400 °C the film is etched as MoOCl3 in only some functionals (175 to 400 °C in RPBE), so that may be their error. Near or below the simulated amounts of Cl* and O*, DFT's layers rebuild the face or react, so their saturation is unsure, and a real face may go on reacting."}], "agreement": {"margin": 25.0, "all methods": {"on_each_member's_sign": {"agree": 7, "disagree": 0}, "on_each_pair's_order": {"agree": 13, "disagree": 1, "too_close_to_tell": 7}}, "r²SCAN+rVV10 against rev-vdW-DF2": {"on_each_member's_sign": {"agree": 7, "disagree": 0}, "on_each_pair's_order": {"agree": 13, "disagree": 1, "too_close_to_tell": 7}, "mean_difference": 39.3, "mean_absolute_difference_as_percent_of_the_mean_size": 10.1, "mean_absolute_difference_in_changes_between_members_as_percent_of_their_mean_size": 50.0}, "optB88-vdW against rev-vdW-DF2": {"on_each_member's_sign": {"agree": 7, "disagree": 0}, "on_each_pair's_order": {"agree": 14, "disagree": 0, "too_close_to_tell": 7}, "mean_difference": 10.7, "mean_absolute_difference_as_percent_of_the_mean_size": 4.7, "mean_absolute_difference_in_changes_between_members_as_percent_of_their_mean_size": 37.5}}}, {"quantity": "the lowest temperature at which the precursor by itself goes on depositing its metal, or a carbide, nitride, oxide or phosphide of it, in K", "methods_and_checks": ["Our own mean-field simulations of thermal ALD on one face of the film, every 25 °C from 50 to 650 °C, with rate constants from plane-wave DFT: rev-vdW-DF2's structures and vibrations, and each functional's single points. The model has only the film's own surface and buries free carbon only where a quantity says so, so it can miss the decomposition that ends a real window. It assumes that by-products never return, so that an uphill cycle can run, that a dose of Si or B limits itself, and that just one layer of a compound film can react in a cycle, and mixes freely. It also assumes that H and a co-reactant's own species don't crowd the precursor's, though in DFT's layers they do. Many windows rest on that, so a note gives rev-vdW-DF2's value with shared crowding where it differs. Each cycle has its own list of steps, whose choice can change a carbon-bearing precursor's growth hundreds of times, and decide whether there is any. A full layer can jam, since a step's products need their whole size in it, which can give a false lack of growth. Growth counts as the film's where it's near its composition, the precursor doesn't go on depositing with its residues, and no one foreign solid stays favoured, with over one atom a nm² of its foreign elements on the face, through all the doses (in unlimited growth, the precursor's) of the last cycle, or of most of the last ones where they swing. One usually is after some dose, so a real film may be impure. Growth doesn't count as self-limited where a longer dose of the precursor, or of a co-reactant with Al or Zn, was found to raise the deposit steeply, to several layers. All four functionals put every checked deposition from a halide, a carbonyl or RuO4 too far uphill, by about half of its enthalpy's mean size, so a lack of growth, or etching, may be false even where they agree. This model missed our pass mark against published processes (70% of each outcome right, and temperatures within 50 K, better than guessing their median and 75% in order). So did an earlier version, whose cases guided its changes. It ran at its own doses, on flat faces, and is fitted to no case, but wasn't built blind to any. Growth counted, self-limited or not, at any temperature that the paper tried, unless one foreign solid stayed favoured. The figures are rev-vdW-DF2's. Its new cases are too few for a pass. Of 6 processes that grew the metal, it grew it in 3, but all of those are just old cases with one more dose. In 6 that grew an oxide or a nitride, it grew no metal, but nothing else either. For 7 precursors, its temperatures of decomposition were a mean 219 K from the published ones (42% of the absolute temperature; +162 K with its sign), or 120 K (23%; +40 K) if their carbon can become graphite, against 85 K for guessing their median. Many of the published ones are only upper bounds, and one is disputed. On the old cases, which are no test of the changes, it grew the metal in 19 of the 24 that did (RPBE in 4, and rev-vdW-DF2 in 2 if every adsorbate crowds every other), and wrongly in 3 of the 11 that didn't. It was off by 78 K (16%; +58 K) in 18 lowest reported temperatures of growth, against 47 K for guessing, and by 267 K (50%; +255 K) in 8 of decomposition, or 126 K (24%; +37 K) with graphite, against 86 K. Temperatures outside 50 to 650 °C count as those ends, and without graphite 9 of the 15 precursors didn't decompose below 650 °C. Most of the processes that grew the metal burn the ligands of Ru, Rh or Ir, and none confirms the model's growth from a chloride, or of a silicide or an aluminide. The model also missed our pass mark on published processes for Co, Cu, Ni, Pt, W and four nitrides, with no silicide or aluminide among them. They were listed beforehand, but the model was then changed after runs on closely related cycles, and a few weren't calculated. In rev-vdW-DF2 it grew the metal in 13 of 15 that did (7 if every adsorbate crowds every other, and 4 in RPBE), though two of those were only a Cu precursor's own decomposition. The count stayed at 13 until more of nitrogen's steps were added, which made it 14, but that came after these results had been seen, so the gain is no test. It grew the metal in just 2 of 12 more that had been set aside as poorer tests. It grew a conducting nitride in 2 of 10 that did, and only from 450 °C. Of 28 that gave an oxide, another nitride or nothing, it wrongly grew the conductor in 11 (4 with that crowding), and nothing in 14. With O₂ or O₃ as the only co-reactant, all 12 processes of Co, Cu, Ni and W really gave oxides, but it gave the metal in 7. It was off by a mean 122 K (23% of the absolute temperature; +89 K with its sign) in 11 lowest reported temperatures of growth, most of all on the nitrides, against 79 K for guessing their median. In 11 temperatures of decomposition, many only bounds and none on Cu or Ni, it was off by 264 K (51%; +264 K), or 135 K (26%; +84 K) with graphite, against 66 K. Those figures count as 650 °C the 2 that didn't grow below that, and the 7 that didn't decompose (1 with graphite)."], "members": [{"member": "Mo((CH3)3CN)2(N(CH3)2)2", "note": "No temperature can be given in RPBE. With shared crowding, 573 K. Any metal from the precursor by itself grows at this compound face's rates, though it would soon cover the face, so such growth may be false. The precursor's carbon has no sink in the model's main runs, so any that stays shuts the face, and limits the growth by assumption. A lack of deposition by the precursor alone, or a window's upper end, is therefore no sign that it's stable. In the other limit, if its carbon can also become graphite with no barrier, which may be too easy, the precursor alone first goes on depositing at 500 °C in rev-vdW-DF2. Near or below the simulated amounts of N*, DFT's layers rebuild the face or react, so their saturation is unsure, and a real face may go on reacting.", "rev-vdW-DF2": 773.0, "r²SCAN+rVV10": 523.0, "optB88-vdW": 798.0}, {"member": "Mo(C6H6)2", "note": "No temperature can be given in rev-vdW-DF2, r²SCAN+rVV10 and RPBE. Any metal from the precursor by itself grows at this compound face's rates, though it would soon cover the face, so such growth may be false. The precursor's carbon has no sink in the model's main runs, so any that stays shuts the face, and limits the growth by assumption. A lack of deposition by the precursor alone, or a window's upper end, is therefore no sign that it's stable. In the other limit, if its carbon can also become graphite with no barrier, which may be too easy, the precursor alone still stops up to 650 °C in rev-vdW-DF2. Other residues, or fragments that don't reach bare C, can still shut the face, so that is no sign of stability either.", "optB88-vdW": 923.0}, {"member": "Mo(CO)6", "note": "No temperature can be given in rev-vdW-DF2, r²SCAN+rVV10, optB88-vdW and RPBE. The precursor's carbon has no sink in the model's main runs, so any that stays shuts the face, and limits the growth by assumption. A lack of deposition by the precursor alone, or a window's upper end, is therefore no sign that it's stable. In the other limit, if its carbon can also become graphite with no barrier, which may be too easy, the precursor alone still stops up to 650 °C in rev-vdW-DF2. Other residues, or fragments that don't reach bare C, can still shut the face, so that is no sign of stability either."}, {"member": "Mo(N(CH3)2)4", "note": "No temperature can be given in RPBE. Any metal from the precursor by itself grows at this compound face's rates, though it would soon cover the face, so such growth may be false. The precursor's carbon has no sink in the model's main runs, so any that stays shuts the face, and limits the growth by assumption. A lack of deposition by the precursor alone, or a window's upper end, is therefore no sign that it's stable. In the other limit, if its carbon can also become graphite with no barrier, which may be too easy, the precursor alone first goes on depositing at 175 °C in rev-vdW-DF2.", "rev-vdW-DF2": 448.0, "r²SCAN+rVV10": 498.0, "optB88-vdW": 448.0}, {"member": "Mo(PF3)6", "note": "None up to 923 K in rev-vdW-DF2, r²SCAN+rVV10, optB88-vdW and RPBE."}, {"member": "MoBr4", "note": "None up to 923 K in r²SCAN+rVV10. Any metal from the precursor by itself grows at this compound face's rates, though it would soon cover the face, so such growth may be false. MoBr3 leaves as fast as its vapour pressure in the model allows at 400 °C in r²SCAN+rVV10. That rate is an upper bound, and the pressure can be several powers of ten off, so any etching, onset or end of growth there is unsure.", "rev-vdW-DF2": 798.0, "optB88-vdW": 848.0, "RPBE": 923.0}, {"member": "MoCl4", "note": "None up to 923 K in rev-vdW-DF2, r²SCAN+rVV10, optB88-vdW and RPBE. "}, {"member": "MoCl5", "note": "None up to 923 K in rev-vdW-DF2, r²SCAN+rVV10, optB88-vdW and RPBE. Near or below the simulated amounts of Cl*, DFT's layers rebuild the face or react, so their saturation is unsure, and a real face may go on reacting."}, {"member": "MoF5", "note": "None up to 923 K in RPBE. Perhaps lower in rev-vdW-DF2 and optB88-vdW. Any metal from the precursor by itself grows at this compound face's rates, though it would soon cover the face, so such growth may be false. That rate is an upper bound, and the pressure can be several powers of ten off, so any etching, onset or end of growth there is unsure. Near or below the simulated amounts of F*, DFT's layers rebuild the face or react, so their saturation is unsure, and a real face may go on reacting.", "rev-vdW-DF2": 323.0, "r²SCAN+rVV10": 398.0, "optB88-vdW": 323.0}, {"member": "MoF6", "note": "None up to 923 K in rev-vdW-DF2, r²SCAN+rVV10, optB88-vdW and RPBE. Near or below the simulated amounts of F*, DFT's layers rebuild the face or react, so their saturation is unsure, and a real face may go on reacting."}, {"member": "MoH2Cp2", "note": "No temperature can be given in rev-vdW-DF2, r²SCAN+rVV10 and RPBE. Any metal from the precursor by itself grows at this compound face's rates, though it would soon cover the face, so such growth may be false. The precursor's carbon has no sink in the model's main runs, so any that stays shuts the face, and limits the growth by assumption. A lack of deposition by the precursor alone, or a window's upper end, is therefore no sign that it's stable. In the other limit, if its carbon can also become graphite with no barrier, which may be too easy, the precursor alone still stops up to 650 °C in rev-vdW-DF2. Other residues, or fragments that don't reach bare C, can still shut the face, so that is no sign of stability either.", "optB88-vdW": 898.0}, {"member": "MoI4", "note": "Any metal from the precursor by itself grows at this compound face's rates, though it would soon cover the face, so such growth may be false. MoI3 leaves as fast as its vapour pressure in the model allows at 425 °C in r²SCAN+rVV10. That rate is an upper bound, and the pressure can be several powers of ten off, so any etching, onset or end of growth there is unsure. In rev-vdW-DF2 MoI4's dose is over 10,000 times its vapour pressure at 50 to 75 °C, so it would probably just condense there. The model doesn't let it, so any growth there may be false.", "rev-vdW-DF2": 573.0, "r²SCAN+rVV10": 598.0, "optB88-vdW": 598.0, "RPBE": 573.0}, {"member": "MoO2Br2", "note": "None up to 923 K in rev-vdW-DF2, r²SCAN+rVV10, optB88-vdW and RPBE. SiO leaves as fast as its vapour pressure in the model allows at 550 °C in rev-vdW-DF2; 450 °C in RPBE. That rate is an upper bound, and the pressure can be several powers of ten off, so any etching, onset or end of growth there is unsure. Near or below the simulated amounts of O*, DFT's layers rebuild the face or react, so their saturation is unsure, and a real face may go on reacting."}, {"member": "MoO2Cl2", "note": "None up to 923 K in rev-vdW-DF2, r²SCAN+rVV10, optB88-vdW and RPBE. SiO leaves as fast as its vapour pressure in the model allows at 550 °C in rev-vdW-DF2. That rate is an upper bound, and the pressure can be several powers of ten off, so any etching, onset or end of growth there is unsure. Near or below the simulated amounts of O*, DFT's layers rebuild the face or react, so their saturation is unsure, and a real face may go on reacting."}, {"member": "MoOCl4", "note": "None up to 923 K in rev-vdW-DF2, r²SCAN+rVV10, optB88-vdW and RPBE. Near or below the simulated amounts of Cl* and O*, DFT's layers rebuild the face or react, so their saturation is unsure, and a real face may go on reacting."}], "agreement": {"margin": 25.0, "all methods but RPBE": {"on_each_member's_sign": {"agree": 5, "disagree": 0}, "on_each_pair's_order": {"agree": 7, "disagree": 1, "too_close_to_tell": 2}}, "all methods": {"on_each_member's_sign": {"agree": 5, "disagree": 0}, "on_each_pair's_order": {"agree": 7, "disagree": 1, "too_close_to_tell": 2}}, "rev-vdW-DF2 against optB88-vdW": {"on_each_member's_sign": {"agree": 5, "disagree": 0}, "on_each_pair's_order": {"agree": 9, "disagree": 0, "too_close_to_tell": 1}, "mean_difference": -20.0, "mean_absolute_difference_as_percent_of_the_mean_size": 3.3, "mean_absolute_difference_in_changes_between_members_as_percent_of_their_mean_size": 8.9}, "r²SCAN+rVV10 against optB88-vdW": {"on_each_member's_sign": {"agree": 4, "disagree": 0}, "on_each_pair's_order": {"agree": 4, "disagree": 1, "too_close_to_tell": 1}, "mean_difference": -37.5, "mean_absolute_difference_as_percent_of_the_mean_size": 18.5, "mean_absolute_difference_in_changes_between_members_as_percent_of_their_mean_size": 69.8}, "RPBE against optB88-vdW": {"on_each_member's_sign": {"agree": 2, "disagree": 0}, "on_each_pair's_order": {"agree": 1, "disagree": 0}, "mean_difference": 25.0, "mean_absolute_difference_as_percent_of_the_mean_size": 6.9, "mean_absolute_difference_in_changes_between_members_as_percent_of_their_mean_size": 40.0}}}, {"quantity": "the lowest temperature at which one dose of the precursor by itself leaves a C atom a nm² in broken ligands, in K", "methods_and_checks": ["Our own mean-field simulations of thermal ALD on one face of the film, every 25 °C from 50 to 650 °C, with rate constants from plane-wave DFT: rev-vdW-DF2's structures and vibrations, and each functional's single points. The model has only the film's own surface and buries free carbon only where a quantity says so, so it can miss the decomposition that ends a real window. It assumes that by-products never return, so that an uphill cycle can run, that a dose of Si or B limits itself, and that just one layer of a compound film can react in a cycle, and mixes freely. It also assumes that H and a co-reactant's own species don't crowd the precursor's, though in DFT's layers they do. Many windows rest on that, so a note gives rev-vdW-DF2's value with shared crowding where it differs. Each cycle has its own list of steps, whose choice can change a carbon-bearing precursor's growth hundreds of times, and decide whether there is any. A full layer can jam, since a step's products need their whole size in it, which can give a false lack of growth. Growth counts as the film's where it's near its composition, the precursor doesn't go on depositing with its residues, and no one foreign solid stays favoured, with over one atom a nm² of its foreign elements on the face, through all the doses (in unlimited growth, the precursor's) of the last cycle, or of most of the last ones where they swing. One usually is after some dose, so a real film may be impure. Growth doesn't count as self-limited where a longer dose of the precursor, or of a co-reactant with Al or Zn, was found to raise the deposit steeply, to several layers. All four functionals put every checked deposition from a halide, a carbonyl or RuO4 too far uphill, by about half of its enthalpy's mean size, so a lack of growth, or etching, may be false even where they agree. This model missed our pass mark against published processes (70% of each outcome right, and temperatures within 50 K, better than guessing their median and 75% in order). So did an earlier version, whose cases guided its changes. It ran at its own doses, on flat faces, and is fitted to no case, but wasn't built blind to any. Growth counted, self-limited or not, at any temperature that the paper tried, unless one foreign solid stayed favoured. The figures are rev-vdW-DF2's. Its new cases are too few for a pass. Of 6 processes that grew the metal, it grew it in 3, but all of those are just old cases with one more dose. In 6 that grew an oxide or a nitride, it grew no metal, but nothing else either. For 7 precursors, its temperatures of decomposition were a mean 219 K from the published ones (42% of the absolute temperature; +162 K with its sign), or 120 K (23%; +40 K) if their carbon can become graphite, against 85 K for guessing their median. Many of the published ones are only upper bounds, and one is disputed. On the old cases, which are no test of the changes, it grew the metal in 19 of the 24 that did (RPBE in 4, and rev-vdW-DF2 in 2 if every adsorbate crowds every other), and wrongly in 3 of the 11 that didn't. It was off by 78 K (16%; +58 K) in 18 lowest reported temperatures of growth, against 47 K for guessing, and by 267 K (50%; +255 K) in 8 of decomposition, or 126 K (24%; +37 K) with graphite, against 86 K. Temperatures outside 50 to 650 °C count as those ends, and without graphite 9 of the 15 precursors didn't decompose below 650 °C. Most of the processes that grew the metal burn the ligands of Ru, Rh or Ir, and none confirms the model's growth from a chloride, or of a silicide or an aluminide. The model also missed our pass mark on published processes for Co, Cu, Ni, Pt, W and four nitrides, with no silicide or aluminide among them. They were listed beforehand, but the model was then changed after runs on closely related cycles, and a few weren't calculated. In rev-vdW-DF2 it grew the metal in 13 of 15 that did (7 if every adsorbate crowds every other, and 4 in RPBE), though two of those were only a Cu precursor's own decomposition. The count stayed at 13 until more of nitrogen's steps were added, which made it 14, but that came after these results had been seen, so the gain is no test. It grew the metal in just 2 of 12 more that had been set aside as poorer tests. It grew a conducting nitride in 2 of 10 that did, and only from 450 °C. Of 28 that gave an oxide, another nitride or nothing, it wrongly grew the conductor in 11 (4 with that crowding), and nothing in 14. With O₂ or O₃ as the only co-reactant, all 12 processes of Co, Cu, Ni and W really gave oxides, but it gave the metal in 7. It was off by a mean 122 K (23% of the absolute temperature; +89 K with its sign) in 11 lowest reported temperatures of growth, most of all on the nitrides, against 79 K for guessing their median. In 11 temperatures of decomposition, many only bounds and none on Cu or Ni, it was off by 264 K (51%; +264 K), or 135 K (26%; +84 K) with graphite, against 66 K. Those figures count as 650 °C the 2 that didn't grow below that, and the 7 that didn't decompose (1 with graphite)."], "members": [{"member": "Mo((CH3)3CN)2(N(CH3)2)2", "note": "None up to 923 K in rev-vdW-DF2, r²SCAN+rVV10, optB88-vdW and RPBE. Any metal from the precursor by itself grows at this compound face's rates, though it would soon cover the face, so such growth may be false. The precursor's carbon has no sink in the model's main runs, so any that stays shuts the face, and limits the growth by assumption. A lack of deposition by the precursor alone, or a window's upper end, is therefore no sign that it's stable. In the other limit, if its carbon can also become graphite with no barrier, which may be too easy, the precursor alone first goes on depositing at 500 °C in rev-vdW-DF2. Near or below the simulated amounts of N*, DFT's layers rebuild the face or react, so their saturation is unsure, and a real face may go on reacting."}, {"member": "Mo(C6H6)2", "note": "None up to 923 K in RPBE. Perhaps lower in rev-vdW-DF2, r²SCAN+rVV10 and optB88-vdW. Any metal from the precursor by itself grows at this compound face's rates, though it would soon cover the face, so such growth may be false. The precursor's carbon has no sink in the model's main runs, so any that stays shuts the face, and limits the growth by assumption. A lack of deposition by the precursor alone, or a window's upper end, is therefore no sign that it's stable. In the other limit, if its carbon can also become graphite with no barrier, which may be too easy, the precursor alone still stops up to 650 °C in rev-vdW-DF2. Other residues, or fragments that don't reach bare C, can still shut the face, so that is no sign of stability either.", "rev-vdW-DF2": 323.0, "r²SCAN+rVV10": 323.0, "optB88-vdW": 323.0}, {"member": "Mo(CO)6", "note": "None up to 923 K in rev-vdW-DF2, r²SCAN+rVV10, optB88-vdW and RPBE. The precursor's carbon has no sink in the model's main runs, so any that stays shuts the face, and limits the growth by assumption. A lack of deposition by the precursor alone, or a window's upper end, is therefore no sign that it's stable. In the other limit, if its carbon can also become graphite with no barrier, which may be too easy, the precursor alone still stops up to 650 °C in rev-vdW-DF2. Other residues, or fragments that don't reach bare C, can still shut the face, so that is no sign of stability either."}, {"member": "Mo(N(CH3)2)4", "note": "None up to 923 K in RPBE. Perhaps lower in rev-vdW-DF2, r²SCAN+rVV10 and optB88-vdW. With shared crowding, none. Any metal from the precursor by itself grows at this compound face's rates, though it would soon cover the face, so such growth may be false. The precursor's carbon has no sink in the model's main runs, so any that stays shuts the face, and limits the growth by assumption. A lack of deposition by the precursor alone, or a window's upper end, is therefore no sign that it's stable. In the other limit, if its carbon can also become graphite with no barrier, which may be too easy, the precursor alone first goes on depositing at 175 °C in rev-vdW-DF2.", "rev-vdW-DF2": 323.0, "r²SCAN+rVV10": 323.0, "optB88-vdW": 323.0}, {"member": "MoH2Cp2", "note": "None up to 923 K in RPBE. Perhaps lower in rev-vdW-DF2, r²SCAN+rVV10 and optB88-vdW. With shared crowding, 673 K. Any metal from the precursor by itself grows at this compound face's rates, though it would soon cover the face, so such growth may be false. The precursor's carbon has no sink in the model's main runs, so any that stays shuts the face, and limits the growth by assumption. A lack of deposition by the precursor alone, or a window's upper end, is therefore no sign that it's stable. In the other limit, if its carbon can also become graphite with no barrier, which may be too easy, the precursor alone still stops up to 650 °C in rev-vdW-DF2. Other residues, or fragments that don't reach bare C, can still shut the face, so that is no sign of stability either.", "rev-vdW-DF2": 323.0, "r²SCAN+rVV10": 323.0, "optB88-vdW": 323.0}], "agreement": {"margin": 25.0, "all methods": {"on_each_member's_sign": {"agree": 3, "disagree": 0}, "on_each_pair's_order": {"agree": 0, "disagree": 0, "too_close_to_tell": 3}}, "r²SCAN+rVV10 against rev-vdW-DF2": {"on_each_member's_sign": {"agree": 3, "disagree": 0}, "on_each_pair's_order": {"agree": 0, "disagree": 0, "too_close_to_tell": 3}, "mean_difference": 0.0, "mean_absolute_difference_as_percent_of_the_mean_size": 0.0, "mean_absolute_difference_in_changes_between_members_as_percent_of_their_mean_size": null}, "optB88-vdW against rev-vdW-DF2": {"on_each_member's_sign": {"agree": 3, "disagree": 0}, "on_each_pair's_order": {"agree": 0, "disagree": 0, "too_close_to_tell": 3}, "mean_difference": 0.0, "mean_absolute_difference_as_percent_of_the_mean_size": 0.0, "mean_absolute_difference_in_changes_between_members_as_percent_of_their_mean_size": null}}}, {"quantity": "the lowest temperature at which the precursor by itself goes on depositing if its carbon can also become graphite with no barrier, in K", "methods_and_checks": ["Our own mean-field simulations of thermal ALD on one face of the film, every 25 °C from 50 to 650 °C, with rate constants from plane-wave DFT: rev-vdW-DF2's structures and vibrations, and each functional's single points. The model has only the film's own surface and buries free carbon only where a quantity says so, so it can miss the decomposition that ends a real window. It assumes that by-products never return, so that an uphill cycle can run, that a dose of Si or B limits itself, and that just one layer of a compound film can react in a cycle, and mixes freely. It also assumes that H and a co-reactant's own species don't crowd the precursor's, though in DFT's layers they do. Many windows rest on that, so a note gives rev-vdW-DF2's value with shared crowding where it differs. Each cycle has its own list of steps, whose choice can change a carbon-bearing precursor's growth hundreds of times, and decide whether there is any. A full layer can jam, since a step's products need their whole size in it, which can give a false lack of growth. Growth counts as the film's where it's near its composition, the precursor doesn't go on depositing with its residues, and no one foreign solid stays favoured, with over one atom a nm² of its foreign elements on the face, through all the doses (in unlimited growth, the precursor's) of the last cycle, or of most of the last ones where they swing. One usually is after some dose, so a real film may be impure. Growth doesn't count as self-limited where a longer dose of the precursor, or of a co-reactant with Al or Zn, was found to raise the deposit steeply, to several layers. All four functionals put every checked deposition from a halide, a carbonyl or RuO4 too far uphill, by about half of its enthalpy's mean size, so a lack of growth, or etching, may be false even where they agree. This model missed our pass mark against published processes (70% of each outcome right, and temperatures within 50 K, better than guessing their median and 75% in order). So did an earlier version, whose cases guided its changes. It ran at its own doses, on flat faces, and is fitted to no case, but wasn't built blind to any. Growth counted, self-limited or not, at any temperature that the paper tried, unless one foreign solid stayed favoured. The figures are rev-vdW-DF2's. Its new cases are too few for a pass. Of 6 processes that grew the metal, it grew it in 3, but all of those are just old cases with one more dose. In 6 that grew an oxide or a nitride, it grew no metal, but nothing else either. For 7 precursors, its temperatures of decomposition were a mean 219 K from the published ones (42% of the absolute temperature; +162 K with its sign), or 120 K (23%; +40 K) if their carbon can become graphite, against 85 K for guessing their median. Many of the published ones are only upper bounds, and one is disputed. On the old cases, which are no test of the changes, it grew the metal in 19 of the 24 that did (RPBE in 4, and rev-vdW-DF2 in 2 if every adsorbate crowds every other), and wrongly in 3 of the 11 that didn't. It was off by 78 K (16%; +58 K) in 18 lowest reported temperatures of growth, against 47 K for guessing, and by 267 K (50%; +255 K) in 8 of decomposition, or 126 K (24%; +37 K) with graphite, against 86 K. Temperatures outside 50 to 650 °C count as those ends, and without graphite 9 of the 15 precursors didn't decompose below 650 °C. Most of the processes that grew the metal burn the ligands of Ru, Rh or Ir, and none confirms the model's growth from a chloride, or of a silicide or an aluminide. The model also missed our pass mark on published processes for Co, Cu, Ni, Pt, W and four nitrides, with no silicide or aluminide among them. They were listed beforehand, but the model was then changed after runs on closely related cycles, and a few weren't calculated. In rev-vdW-DF2 it grew the metal in 13 of 15 that did (7 if every adsorbate crowds every other, and 4 in RPBE), though two of those were only a Cu precursor's own decomposition. The count stayed at 13 until more of nitrogen's steps were added, which made it 14, but that came after these results had been seen, so the gain is no test. It grew the metal in just 2 of 12 more that had been set aside as poorer tests. It grew a conducting nitride in 2 of 10 that did, and only from 450 °C. Of 28 that gave an oxide, another nitride or nothing, it wrongly grew the conductor in 11 (4 with that crowding), and nothing in 14. With O₂ or O₃ as the only co-reactant, all 12 processes of Co, Cu, Ni and W really gave oxides, but it gave the metal in 7. It was off by a mean 122 K (23% of the absolute temperature; +89 K with its sign) in 11 lowest reported temperatures of growth, most of all on the nitrides, against 79 K for guessing their median. In 11 temperatures of decomposition, many only bounds and none on Cu or Ni, it was off by 264 K (51%; +264 K), or 135 K (26%; +84 K) with graphite, against 66 K. Those figures count as 650 °C the 2 that didn't grow below that, and the 7 that didn't decompose (1 with graphite)."], "members": [{"member": "Mo((CH3)3CN)2(N(CH3)2)2", "note": "No temperature can be given in RPBE. With shared crowding, 573 K. Any metal from the precursor by itself grows at this compound face's rates, though it would soon cover the face, so such growth may be false. The precursor's carbon has no sink in the model's main runs, so any that stays shuts the face, and limits the growth by assumption. A lack of deposition by the precursor alone, or a window's upper end, is therefore no sign that it's stable. In the other limit, if its carbon can also become graphite with no barrier, which may be too easy, the precursor alone first goes on depositing at 500 °C in rev-vdW-DF2. Near or below the simulated amounts of N*, DFT's layers rebuild the face or react, so their saturation is unsure, and a real face may go on reacting.", "rev-vdW-DF2": 773.0, "r²SCAN+rVV10": 523.0, "optB88-vdW": 798.0}, {"member": "Mo(C6H6)2", "note": "No temperature can be given in rev-vdW-DF2, r²SCAN+rVV10 and RPBE. With shared crowding, 923 K. Any metal from the precursor by itself grows at this compound face's rates, though it would soon cover the face, so such growth may be false. The precursor's carbon has no sink in the model's main runs, so any that stays shuts the face, and limits the growth by assumption. A lack of deposition by the precursor alone, or a window's upper end, is therefore no sign that it's stable. In the other limit, if its carbon can also become graphite with no barrier, which may be too easy, the precursor alone still stops up to 650 °C in rev-vdW-DF2. Other residues, or fragments that don't reach bare C, can still shut the face, so that is no sign of stability either.", "optB88-vdW": 923.0}, {"member": "Mo(CO)6", "note": "No temperature can be given in rev-vdW-DF2, r²SCAN+rVV10, optB88-vdW and RPBE. The precursor's carbon has no sink in the model's main runs, so any that stays shuts the face, and limits the growth by assumption. A lack of deposition by the precursor alone, or a window's upper end, is therefore no sign that it's stable. In the other limit, if its carbon can also become graphite with no barrier, which may be too easy, the precursor alone still stops up to 650 °C in rev-vdW-DF2. Other residues, or fragments that don't reach bare C, can still shut the face, so that is no sign of stability either."}, {"member": "Mo(N(CH3)2)4", "note": "No temperature can be given in RPBE. Any metal from the precursor by itself grows at this compound face's rates, though it would soon cover the face, so such growth may be false. The precursor's carbon has no sink in the model's main runs, so any that stays shuts the face, and limits the growth by assumption. A lack of deposition by the precursor alone, or a window's upper end, is therefore no sign that it's stable. In the other limit, if its carbon can also become graphite with no barrier, which may be too easy, the precursor alone first goes on depositing at 175 °C in rev-vdW-DF2.", "rev-vdW-DF2": 448.0, "r²SCAN+rVV10": 498.0, "optB88-vdW": 448.0}, {"member": "MoH2Cp2", "note": "No temperature can be given in rev-vdW-DF2, r²SCAN+rVV10, optB88-vdW and RPBE. Any metal from the precursor by itself grows at this compound face's rates, though it would soon cover the face, so such growth may be false. The precursor's carbon has no sink in the model's main runs, so any that stays shuts the face, and limits the growth by assumption. A lack of deposition by the precursor alone, or a window's upper end, is therefore no sign that it's stable. In the other limit, if its carbon can also become graphite with no barrier, which may be too easy, the precursor alone still stops up to 650 °C in rev-vdW-DF2. Other residues, or fragments that don't reach bare C, can still shut the face, so that is no sign of stability either."}], "agreement": {"margin": 25.0, "all methods": {"on_each_member's_sign": {"agree": 2, "disagree": 0}, "on_each_pair's_order": {"agree": 0, "disagree": 0, "too_close_to_tell": 1}}, "rev-vdW-DF2 against optB88-vdW": {"on_each_member's_sign": {"agree": 2, "disagree": 0}, "on_each_pair's_order": {"agree": 1, "disagree": 0}, "mean_difference": -12.5, "mean_absolute_difference_as_percent_of_the_mean_size": 2.0, "mean_absolute_difference_in_changes_between_members_as_percent_of_their_mean_size": 7.1}, "r²SCAN+rVV10 against optB88-vdW": {"on_each_member's_sign": {"agree": 2, "disagree": 0}, "on_each_pair's_order": {"agree": 0, "disagree": 0, "too_close_to_tell": 1}, "mean_difference": -112.0, "mean_absolute_difference_as_percent_of_the_mean_size": 26.1, "mean_absolute_difference_in_changes_between_members_as_percent_of_their_mean_size": 92.9}}}, {"quantity": "the width of the film's window of self-limited growth up to 400 °C, in K (25 for each temperature in it)", "methods_and_checks": ["Our own mean-field simulations of thermal ALD on one face of the film, every 25 °C from 50 to 650 °C, with rate constants from plane-wave DFT: rev-vdW-DF2's structures and vibrations, and each functional's single points. The model has only the film's own surface and buries free carbon only where a quantity says so, so it can miss the decomposition that ends a real window. It assumes that by-products never return, so that an uphill cycle can run, that a dose of Si or B limits itself, and that just one layer of a compound film can react in a cycle, and mixes freely. It also assumes that H and a co-reactant's own species don't crowd the precursor's, though in DFT's layers they do. Many windows rest on that, so a note gives rev-vdW-DF2's value with shared crowding where it differs. Each cycle has its own list of steps, whose choice can change a carbon-bearing precursor's growth hundreds of times, and decide whether there is any. A full layer can jam, since a step's products need their whole size in it, which can give a false lack of growth. Growth counts as the film's where it's near its composition, the precursor doesn't go on depositing with its residues, and no one foreign solid stays favoured, with over one atom a nm² of its foreign elements on the face, through all the doses (in unlimited growth, the precursor's) of the last cycle, or of most of the last ones where they swing. One usually is after some dose, so a real film may be impure. Growth doesn't count as self-limited where a longer dose of the precursor, or of a co-reactant with Al or Zn, was found to raise the deposit steeply, to several layers. All four functionals put every checked deposition from a halide, a carbonyl or RuO4 too far uphill, by about half of its enthalpy's mean size, so a lack of growth, or etching, may be false even where they agree. This model missed our pass mark against published processes (70% of each outcome right, and temperatures within 50 K, better than guessing their median and 75% in order). So did an earlier version, whose cases guided its changes. It ran at its own doses, on flat faces, and is fitted to no case, but wasn't built blind to any. Growth counted, self-limited or not, at any temperature that the paper tried, unless one foreign solid stayed favoured. The figures are rev-vdW-DF2's. Its new cases are too few for a pass. Of 6 processes that grew the metal, it grew it in 3, but all of those are just old cases with one more dose. In 6 that grew an oxide or a nitride, it grew no metal, but nothing else either. For 7 precursors, its temperatures of decomposition were a mean 219 K from the published ones (42% of the absolute temperature; +162 K with its sign), or 120 K (23%; +40 K) if their carbon can become graphite, against 85 K for guessing their median. Many of the published ones are only upper bounds, and one is disputed. On the old cases, which are no test of the changes, it grew the metal in 19 of the 24 that did (RPBE in 4, and rev-vdW-DF2 in 2 if every adsorbate crowds every other), and wrongly in 3 of the 11 that didn't. It was off by 78 K (16%; +58 K) in 18 lowest reported temperatures of growth, against 47 K for guessing, and by 267 K (50%; +255 K) in 8 of decomposition, or 126 K (24%; +37 K) with graphite, against 86 K. Temperatures outside 50 to 650 °C count as those ends, and without graphite 9 of the 15 precursors didn't decompose below 650 °C. Most of the processes that grew the metal burn the ligands of Ru, Rh or Ir, and none confirms the model's growth from a chloride, or of a silicide or an aluminide. The model also missed our pass mark on published processes for Co, Cu, Ni, Pt, W and four nitrides, with no silicide or aluminide among them. They were listed beforehand, but the model was then changed after runs on closely related cycles, and a few weren't calculated. In rev-vdW-DF2 it grew the metal in 13 of 15 that did (7 if every adsorbate crowds every other, and 4 in RPBE), though two of those were only a Cu precursor's own decomposition. The count stayed at 13 until more of nitrogen's steps were added, which made it 14, but that came after these results had been seen, so the gain is no test. It grew the metal in just 2 of 12 more that had been set aside as poorer tests. It grew a conducting nitride in 2 of 10 that did, and only from 450 °C. Of 28 that gave an oxide, another nitride or nothing, it wrongly grew the conductor in 11 (4 with that crowding), and nothing in 14. With O₂ or O₃ as the only co-reactant, all 12 processes of Co, Cu, Ni and W really gave oxides, but it gave the metal in 7. It was off by a mean 122 K (23% of the absolute temperature; +89 K with its sign) in 11 lowest reported temperatures of growth, most of all on the nitrides, against 79 K for guessing their median. In 11 temperatures of decomposition, many only bounds and none on Cu or Ni, it was off by 264 K (51%; +264 K), or 135 K (26%; +84 K) with graphite, against 66 K. Those figures count as 650 °C the 2 that didn't grow below that, and the 7 that didn't decompose (1 with graphite)."], "members": [{"member": "Mo((CH3)3CN)2(N(CH3)2)2", "note": "Any metal from the precursor by itself grows at this compound face's rates, though it would soon cover the face, so such growth may be false. The precursor's carbon has no sink in the model's main runs, so any that stays shuts the face, and limits the growth by assumption. A lack of deposition by the precursor alone, or a window's upper end, is therefore no sign that it's stable. In the other limit, if its carbon can also become graphite with no barrier, which may be too easy, the precursor alone first goes on depositing at 500 °C in rev-vdW-DF2. Near or below the simulated amounts of N* and Si*, DFT's layers rebuild the face or react, so their saturation is unsure, and a real face may go on reacting.", "rev-vdW-DF2": 0.0, "r²SCAN+rVV10": 0.0, "optB88-vdW": 0.0, "RPBE": 0.0}, {"member": "Mo(C6H6)2", "note": "With shared crowding, 0 K. At 400 °C rev-vdW-DF2 favours solid C after Mo(C6H6)2, by 0.57 eV an atom. The model keeps such atoms on top, for another dose to remove, so a real film may be less pure, or that solid. Any metal from the precursor by itself grows at this compound face's rates, though it would soon cover the face, so such growth may be false. The precursor's carbon has no sink in the model's main runs, so any that stays shuts the face, and limits the growth by assumption. A lack of deposition by the precursor alone, or a window's upper end, is therefore no sign that it's stable. In the other limit, if its carbon can also become graphite with no barrier, which may be too easy, the precursor alone still stops up to 650 °C in rev-vdW-DF2. Other residues, or fragments that don't reach bare C, can still shut the face, so that is no sign of stability either. Near or below the simulated amounts of Si*, DFT's layers rebuild the face or react, so their saturation is unsure, and a real face may go on reacting.", "rev-vdW-DF2": 50.0, "r²SCAN+rVV10": 0.0, "optB88-vdW": 50.0, "RPBE": 0.0}, {"member": "Mo(CO)6", "note": "The precursor's carbon has no sink in the model's main runs, so any that stays shuts the face, and limits the growth by assumption. A lack of deposition by the precursor alone, or a window's upper end, is therefore no sign that it's stable. In the other limit, if its carbon can also become graphite with no barrier, which may be too easy, the precursor alone still stops up to 650 °C in rev-vdW-DF2. Other residues, or fragments that don't reach bare C, can still shut the face, so that is no sign of stability either. Near or below the simulated amounts of Si*, DFT's layers rebuild the face or react, so their saturation is unsure, and a real face may go on reacting.", "rev-vdW-DF2": 0.0, "r²SCAN+rVV10": 0.0, "optB88-vdW": 0.0, "RPBE": 0.0}, {"member": "Mo(N(CH3)2)4", "note": "With shared crowding, 0 K. Any metal from the precursor by itself grows at this compound face's rates, though it would soon cover the face, so such growth may be false. The precursor's carbon has no sink in the model's main runs, so any that stays shuts the face, and limits the growth by assumption. A lack of deposition by the precursor alone, or a window's upper end, is therefore no sign that it's stable. In the other limit, if its carbon can also become graphite with no barrier, which may be too easy, the precursor alone first goes on depositing at 175 °C in rev-vdW-DF2. Near or below the simulated amounts of Si*, DFT's layers rebuild the face or react, so their saturation is unsure, and a real face may go on reacting.", "rev-vdW-DF2": 25.0, "r²SCAN+rVV10": 25.0, "optB88-vdW": 25.0, "RPBE": 0.0}, {"member": "Mo(PF3)6", "note": "Near or below the simulated amounts of Si*, DFT's layers rebuild the face or react, so their saturation is unsure, and a real face may go on reacting.", "rev-vdW-DF2": 0.0, "r²SCAN+rVV10": 0.0, "optB88-vdW": 0.0, "RPBE": 0.0}, {"member": "MoBr4", "note": "With shared crowding, 0 K. At 325 °C rev-vdW-DF2 favours solid MoBr2 after MoBr4, by 0.10 eV an atom. The model keeps such atoms on top, for another dose to remove, so a real film may be less pure, or that solid. Any metal from the precursor by itself grows at this compound face's rates, though it would soon cover the face, so such growth may be false. MoBr3 leaves as fast as its vapour pressure in the model allows at 400 °C in r²SCAN+rVV10. That rate is an upper bound, and the pressure can be several powers of ten off, so any etching, onset or end of growth there is unsure. In rev-vdW-DF2 at 250 to 400 °C a dose converts or removes nearly all of the main solid in the one layer within reach, so with a deeper reach it might go on. Near or below the simulated amounts of Si*, DFT's layers rebuild the face or react, so their saturation is unsure, and a real face may go on reacting.", "RPBE": 0.0}, {"member": "MoCl4", "note": "With shared crowding, 0 K. At 350 °C rev-vdW-DF2 favours solid MoCl2 after MoCl4, by 0.08 eV an atom. The model keeps such atoms on top, for another dose to remove, so a real film may be less pure, or that solid. In rev-vdW-DF2 at 300 to 400 °C a dose converts or removes nearly all of the main solid in the one layer within reach, so with a deeper reach it might go on. Near or below the simulated amounts of Si*, DFT's layers rebuild the face or react, so their saturation is unsure, and a real face may go on reacting.", "rev-vdW-DF2": 125.0, "optB88-vdW": 125.0, "RPBE": 0.0}, {"member": "MoCl5", "note": "Near or below the simulated amounts of Cl* and Si*, DFT's layers rebuild the face or react, so their saturation is unsure, and a real face may go on reacting.", "rev-vdW-DF2": 0.0, "r²SCAN+rVV10": 0.0, "optB88-vdW": 0.0, "RPBE": 0.0}, {"member": "MoF5", "note": "Any metal from the precursor by itself grows at this compound face's rates, though it would soon cover the face, so such growth may be false. That rate is an upper bound, and the pressure can be several powers of ten off, so any etching, onset or end of growth there is unsure. Growth counts as self-limited at 525 to 650 °C in rev-vdW-DF2; 275 to 650 °C in r²SCAN+rVV10; 325 to 650 °C in optB88-vdW, though it's unlimited at a lower temperature. Only thresholds tell the two apart, so it may still rise in step with the dose. In rev-vdW-DF2 at 400 °C a dose converts or removes nearly all of the main solid in the one layer within reach, so with a deeper reach it might go on. Near or below the simulated amounts of F* and Si*, DFT's layers rebuild the face or react, so their saturation is unsure, and a real face may go on reacting.", "rev-vdW-DF2": 0.0, "RPBE": 0.0}, {"member": "MoF6", "note": "With shared crowding, 0 K. In rev-vdW-DF2 at 225 to 400 °C a dose converts or removes nearly all of the main solid in the one layer within reach, so with a deeper reach it might go on. Near or below the simulated amounts of F* and Si*, DFT's layers rebuild the face or react, so their saturation is unsure, and a real face may go on reacting.", "optB88-vdW": 175.0, "RPBE": 0.0}, {"member": "MoH2Cp2", "note": "Any metal from the precursor by itself grows at this compound face's rates, though it would soon cover the face, so such growth may be false. The precursor's carbon has no sink in the model's main runs, so any that stays shuts the face, and limits the growth by assumption. A lack of deposition by the precursor alone, or a window's upper end, is therefore no sign that it's stable. In the other limit, if its carbon can also become graphite with no barrier, which may be too easy, the precursor alone still stops up to 650 °C in rev-vdW-DF2. Other residues, or fragments that don't reach bare C, can still shut the face, so that is no sign of stability either. Near or below the simulated amounts of Si*, DFT's layers rebuild the face or react, so their saturation is unsure, and a real face may go on reacting.", "rev-vdW-DF2": 0.0, "r²SCAN+rVV10": 0.0, "optB88-vdW": 0.0, "RPBE": 0.0}, {"member": "MoI4", "note": "With shared crowding, 0 K. At 300 °C rev-vdW-DF2 favours solid MoI2 after MoI4, by 0.14 eV an atom. The model keeps such atoms on top, for another dose to remove, so a real film may be less pure, or that solid. Any metal from the precursor by itself grows at this compound face's rates, though it would soon cover the face, so such growth may be false. MoI3 leaves as fast as its vapour pressure in the model allows at 425 °C in r²SCAN+rVV10. That rate is an upper bound, and the pressure can be several powers of ten off, so any etching, onset or end of growth there is unsure. In rev-vdW-DF2 MoI4's dose is over 10,000 times its vapour pressure at 50 to 75 °C, so it would probably just condense there. The model doesn't let it, so any growth there may be false. Near or below the simulated amounts of Si*, DFT's layers rebuild the face or react, so their saturation is unsure, and a real face may go on reacting.", "RPBE": 0.0}, {"member": "MoO2Br2", "note": "SiO leaves as fast as its vapour pressure in the model allows at 550 to 650 °C in rev-vdW-DF2; 550 to 650 °C in optB88-vdW; 425 to 475 °C in RPBE. That rate is an upper bound, and the pressure can be several powers of ten off, so any etching, onset or end of growth there is unsure. Near or below the simulated amounts of O*, DFT's layers rebuild the face or react, so their saturation is unsure, and a real face may go on reacting.", "rev-vdW-DF2": 0.0, "r²SCAN+rVV10": 0.0, "optB88-vdW": 0.0, "RPBE": 0.0}, {"member": "MoO2Cl2", "note": "SiO leaves as fast as its vapour pressure in the model allows at 550 to 650 °C in rev-vdW-DF2; 550 to 650 °C in optB88-vdW; 425 to 475 °C in RPBE. That rate is an upper bound, and the pressure can be several powers of ten off, so any etching, onset or end of growth there is unsure. Near or below the simulated amounts of O*, DFT's layers rebuild the face or react, so their saturation is unsure, and a real face may go on reacting.", "rev-vdW-DF2": 0.0, "r²SCAN+rVV10": 0.0, "optB88-vdW": 0.0, "RPBE": 0.0}, {"member": "MoOCl4", "note": "SiO leaves as fast as its vapour pressure in the model allows at 550 to 650 °C in rev-vdW-DF2; 550 to 650 °C in optB88-vdW; 450 °C in RPBE. That rate is an upper bound, and the pressure can be several powers of ten off, so any etching, onset or end of growth there is unsure. Up to 400 °C the film is etched as MoOCl3 in only some functionals (175 to 400 °C in RPBE), so that may be their error. Near or below the simulated amounts of Cl* and O*, DFT's layers rebuild the face or react, so their saturation is unsure, and a real face may go on reacting.", "rev-vdW-DF2": 0.0, "r²SCAN+rVV10": 0.0, "optB88-vdW": 0.0, "RPBE": 0.0}]}]}